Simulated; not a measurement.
{"formula": "RaAl4S7", "space_group": "Pmn2_1", "property": "phonon spectrum", "method": {"name": "harmonic phonons by finite displacements in r²SCAN", "program": "The DFT code for the forces and phonopy 4.13 for the interpolation, with our own scripts for the force constants and sums", "known_error": "In our tests of r²SCAN on insulators without moments, the highest optical frequency at Γ, without any longitudinal shift, was typically 1.3% from the measured one (91 crystals) and the entropy at 298 K 1.2% (62), with nine in ten within about 6 and 4%, but one soft polar mode was 30% too low."}, "notes": ["The force constants are from frozen waves at 8 distinct wavevectors, on a superlattice that is at least 11 Å across.", "The LO–TO splitting is from Born charges and ε∞ found by perturbation theory with r²SCAN.", "The sums over the modes are given whether or not the crystal survives to each temperature, and leave out anharmonicity and thermal expansion.", "An instability between the calculated wavevectors could be missed, as could a weak one to a uniform strain.", "The Debye temperature is that of a Debye spectrum with the same mean frequency, and can lie far from the usual one, which rests on the sound waves.", "The dispersion's lines are in the reciprocal axes of the conventional cell, and run from Γ up to the wave that doubles the primitive cell. A point with * is interpolated, which is least sure for the lowest branches, and can make a real mode imaginary. At ζ = 0 the longitudinal modes have their shift for that direction.", "Wavevectors q are in the reciprocal axes of the conventional cell.", "The vibrations are calculated without spin–orbit coupling, which can shift them with such heavy atoms.", "The remaining notes are on the crystal's structure and ground state.", "Nearly all the compounds of Ra from which the hull is built are copies of like elements' compounds, so a missing competing phase is likelier than usual.", "The gap in r²SCAN is typically 20 to 30% too narrow, by our tests."], "structure": {"cell": {"a": 14.97, "b": 6.284, "c": 5.969}, "sites": [["Ra", "2a", 0, 0.1708, 0], ["Al", "4b", 0.1197, 0.6725, 0.4051], ["Al", "4b", 0.2481, 0.1855, 0.4227], ["S", "2a", 0, 0.8525, 0.5201], ["S", "4b", 0.1181, 0.3313, 0.5098], ["S", "4b", 0.1202, 0.6934, 0.03], ["S", "4b", 0.2477, 0.8356, 0.5358]], "relaxed_in": "r²SCAN", "starting_structure": "a guess, made by putting other elements into another crystal's structure, with its cell estimated from like compounds, by learned potentials and a fit to DFT's volumes"}, "values": {"has_imaginary_modes": false, "highest_frequency_cm-1": 555, "optical_frequencies_at_gamma_cm-1": [36, 36, 50, 51, 52, 52, 57, 67, 92, 97, 99, 100, 110, 114, 119, 119, 135, 136, 147, 155, 155, 160, 163, 169, 170, 179, 184, 194, 196, 197, 201, 211, 211, 217, 226, 226, 236, 254, 261, 318, 318, 348, 349, 352, 356, 389, 389, 394, 395, 413, 415, 417, 420, 423, 430, 431, 440, 450, 451, 452, 455, 470, 471, 473, 492, 498, 506, 515, 555], "frequencies_at_zone_boundary_cm-1": {"q = (1/2, 0, 0)": [25, 25, 26, 26, 42, 42, 52, 52, 54, 54, 77, 77, 101, 101, 110, 110, 116, 116, 127, 127, 139, 139, 155, 155, 162, 162, 171, 171, 182, 182, 191, 191, 204, 204, 210, 210, 222, 222, 232, 232, 258, 258, 318, 318, 350, 350, 353, 353, 389, 389, 395, 395, 414, 414, 420, 420, 429, 429, 435, 435, 451, 451, 455, 455, 471, 471, 489, 489, 502, 502, 555, 555], "q = (0, 1/2, 0)": [36, 38, 38, 40, 48, 50, 71, 73, 78, 80, 96, 99, 99, 105, 106, 112, 118, 122, 131, 137, 139, 141, 142, 142, 154, 162, 162, 173, 173, 173, 180, 182, 199, 199, 208, 210, 213, 220, 222, 230, 272, 278, 298, 307, 335, 347, 364, 365, 388, 389, 394, 398, 413, 417, 421, 424, 427, 432, 433, 444, 456, 459, 461, 463, 473, 486, 487, 500, 512, 513, 519, 532], "q = (1/2, 0, 1/2)": [37, 37, 39, 39, 49, 49, 80, 80, 80, 80, 94, 94, 102, 102, 107, 107, 122, 122, 131, 131, 149, 149, 152, 152, 157, 157, 164, 164, 176, 176, 179, 179, 185, 185, 201, 201, 220, 220, 223, 223, 296, 296, 302, 302, 357, 357, 366, 366, 393, 393, 396, 396, 414, 414, 420, 420, 442, 442, 445, 445, 454, 454, 471, 471, 476, 476, 487, 487, 515, 515, 518, 518], "q = (0, 0, 1/2)": [37, 37, 39, 39, 49, 49, 75, 75, 79, 79, 101, 101, 103, 103, 108, 108, 113, 113, 136, 136, 149, 149, 153, 153, 154, 154, 170, 170, 171, 171, 179, 179, 184, 184, 202, 202, 220, 220, 223, 223, 297, 297, 301, 301, 359, 359, 364, 364, 393, 393, 396, 396, 412, 412, 424, 424, 442, 442, 446, 446, 453, 453, 470, 470, 482, 482, 483, 483, 508, 508, 523, 523], "q = (1/2, 1/2, 0)": [38, 38, 38, 38, 49, 49, 74, 74, 81, 81, 96, 96, 100, 100, 111, 111, 118, 118, 133, 133, 137, 137, 148, 148, 150, 150, 172, 172, 174, 174, 180, 180, 200, 200, 208, 208, 216, 216, 226, 226, 275, 275, 302, 302, 341, 341, 365, 365, 388, 388, 396, 396, 415, 415, 423, 423, 430, 430, 439, 439, 451, 451, 470, 470, 473, 473, 498, 498, 511, 511, 526, 526], "q = (0, 1/2, 1/2)": [38, 38, 38, 38, 45, 45, 91, 91, 95, 95, 111, 111, 112, 112, 121, 121, 125, 125, 143, 143, 144, 144, 151, 151, 160, 160, 164, 164, 170, 170, 172, 172, 177, 177, 193, 193, 200, 200, 210, 210, 313, 313, 322, 322, 341, 341, 343, 343, 391, 391, 391, 391, 416, 416, 424, 424, 451, 451, 460, 460, 466, 466, 468, 468, 472, 472, 493, 493, 513, 513, 520, 520], "q = (1/2, 1/2, 1/2)": [38, 38, 38, 38, 45, 45, 89, 89, 98, 98, 109, 109, 116, 116, 119, 119, 124, 124, 139, 139, 148, 148, 155, 155, 160, 160, 164, 164, 168, 168, 170, 170, 178, 178, 191, 191, 204, 204, 208, 208, 312, 312, 324, 324, 338, 338, 345, 345, 390, 390, 392, 392, 418, 418, 422, 422, 451, 451, 458, 458, 466, 466, 468, 468, 474, 474, 493, 493, 516, 516, 518, 518]}, "dispersion_cm-1": {"(ζ, 0, 0)": {"ζ = 0": [0, 0, 0, 36, 36, 51, 52, 52, 57, 58, 74, 92, 97, 99, 100, 110, 116, 119, 119, 135, 135, 147, 155, 155, 160, 163, 169, 170, 179, 185, 194, 196, 197, 201, 211, 213, 217, 226, 227, 236, 254, 261, 318, 318, 348, 349, 352, 356, 389, 389, 394, 396, 413, 415, 417, 423, 427, 430, 431, 440, 450, 452, 455, 457, 471, 473, 484, 492, 498, 506, 554, 555], "ζ = 1/4*": [14, 14, 23, 34, 34, 50, 51, 52, 55, 57, 73, 89, 96, 100, 103, 116, 117, 117, 119, 133, 137, 144, 154, 157, 161, 163, 169, 171, 180, 184, 192, 193, 202, 202, 210, 213, 218, 225, 229, 235, 255, 260, 318, 318, 348, 350, 351, 355, 389, 389, 395, 396, 413, 415, 418, 422, 428, 430, 432, 439, 450, 452, 455, 456, 471, 472, 486, 491, 499, 505, 555, 555], "ζ = 1/2": [25, 25, 26, 26, 42, 42, 52, 52, 54, 54, 77, 77, 101, 101, 110, 110, 116, 116, 127, 127, 139, 139, 155, 155, 162, 162, 171, 171, 182, 182, 191, 191, 204, 204, 210, 210, 222, 222, 232, 232, 258, 258, 318, 318, 350, 350, 353, 353, 389, 389, 395, 395, 414, 414, 420, 420, 429, 429, 435, 435, 451, 451, 455, 455, 471, 471, 489, 489, 502, 502, 555, 555]}, "(0, ζ, 0)": {"ζ = 0": [0, 0, 0, 36, 36, 50, 51, 52, 57, 63, 67, 92, 98, 99, 100, 110, 114, 119, 119, 135, 135, 147, 155, 155, 160, 167, 169, 174, 179, 184, 194, 196, 201, 201, 211, 213, 217, 226, 227, 236, 254, 261, 318, 318, 348, 349, 352, 356, 389, 389, 395, 395, 413, 415, 417, 420, 429, 430, 440, 449, 450, 451, 452, 455, 470, 471, 492, 498, 506, 514, 515, 555], "ζ = 1/4*": [28, 29, 37, 41, 44, 46, 56, 59, 69, 76, 82, 90, 101, 102, 108, 115, 115, 118, 129, 133, 140, 140, 145, 150, 159, 160, 164, 175, 177, 179, 182, 190, 196, 204, 209, 215, 219, 219, 223, 233, 262, 270, 309, 313, 340, 345, 361, 362, 389, 389, 395, 397, 414, 417, 417, 424, 425, 433, 436, 447, 452, 456, 459, 461, 468, 480, 489, 499, 508, 513, 517, 543], "ζ = 1/2": [36, 38, 38, 40, 48, 50, 71, 73, 78, 80, 96, 99, 99, 105, 106, 112, 118, 122, 131, 137, 139, 141, 142, 142, 154, 162, 162, 173, 173, 173, 180, 182, 199, 199, 208, 210, 213, 220, 222, 230, 272, 278, 298, 307, 335, 347, 364, 365, 388, 389, 394, 398, 413, 417, 421, 424, 427, 432, 433, 444, 456, 459, 461, 463, 473, 486, 487, 500, 512, 513, 519, 532]}, "(0, 0, ζ)": {"ζ = 0": [0, 0, 0, 36, 37, 50, 52, 52, 57, 62, 67, 93, 97, 99, 100, 110, 114, 119, 120, 135, 139, 147, 155, 155, 160, 163, 170, 171, 179, 184, 195, 196, 197, 208, 211, 211, 217, 226, 227, 236, 254, 261, 318, 318, 348, 352, 352, 356, 389, 394, 395, 403, 413, 417, 420, 423, 426, 430, 431, 440, 450, 451, 455, 470, 470, 473, 492, 495, 498, 509, 515, 555], "ζ = 1/4*": [29, 29, 37, 42, 43, 46, 56, 58, 77, 85, 85, 92, 93, 96, 108, 110, 110, 114, 129, 133, 138, 139, 157, 158, 159, 161, 169, 172, 175, 182, 185, 190, 196, 197, 200, 210, 215, 223, 226, 226, 270, 276, 322, 322, 344, 347, 357, 362, 395, 398, 399, 400, 409, 416, 424, 426, 430, 433, 437, 446, 452, 453, 463, 470, 473, 474, 489, 493, 502, 511, 513, 541], "ζ = 1/2": [37, 37, 39, 39, 49, 49, 75, 75, 79, 79, 101, 101, 103, 103, 108, 108, 113, 113, 136, 136, 149, 149, 153, 153, 154, 154, 170, 170, 171, 171, 179, 179, 184, 184, 202, 202, 220, 220, 223, 223, 297, 297, 301, 301, 359, 359, 364, 364, 393, 393, 396, 396, 412, 412, 424, 424, 442, 442, 446, 446, 453, 453, 470, 470, 482, 482, 483, 483, 508, 508, 523, 523]}}, "density_of_states": {"bin_width_cm-1": 40, "percent_of_modes": [5, 6, 12, 12, 12, 8, 1, 4, 5, 6, 8, 11, 7, 2]}, "mean_frequency_cm-1": 260, "mean_frequency_by_element_cm-1": {"Ra": 43, "Al": 334, "S": 249}, "debye_temperature_of_the_mean_frequency_K": 499, "widest_gap_cm-1": 22, "branch_groups": [{"branches": 40, "range_cm-1": [0, 236], "kinetic_energy_percent": {"S": 62, "Al": 23, "Ra": 15}}, {"branches": 8, "range_cm-1": [254, 366], "kinetic_energy_percent": {"S": 86, "Al": 14}}, {"branches": 24, "range_cm-1": [388, 555], "kinetic_energy_percent": {"Al": 57, "S": 43}}], "zero_point_energy_meV_per_atom": 48.4, "vibrational_free_energy_meV_per_atom": {"50 K": 48, "100 K": 45, "200 K": 30, "298 K": 6, "600 K": -107, "1000 K": -315}, "vibrational_entropy_J_per_K_mol_atoms": {"50 K": 3.4, "100 K": 9.2, "200 K": 19.4, "298 K": 27.3, "600 K": 43.3, "1000 K": 55.7}, "isochoric_heat_capacity_J_per_K_mol_atoms": {"50 K": 5.5, "100 K": 11.3, "200 K": 18.2, "298 K": 21.3, "600 K": 23.9, "1000 K": 24.6}, "isochoric_specific_heat_at_298_K_J_per_g_K": 0.457, "mean_on_site_force_constant_N_per_m": {"Ra": 30, "Al": 215, "S": 152}, "rms_displacement_along_one_axis_at_298_K_Å": {"Ra": 0.144, "Al": 0.098, "S": 0.107}, "rms_displacement_along_one_axis_at_0_K_Å": {"Ra": 0.043, "Al": 0.052, "S": 0.055}, "rms_displacement_by_axis_at_298_K_Å": {"Ra": {"a": 0.148, "b": 0.143, "c": 0.141}, "Al": {"a": 0.096, "b": 0.097, "c": 0.099}, "S": {"a": 0.103, "b": 0.109, "c": 0.108}}}, "ground_state": {"method": "r²SCAN", "program": "dft", "energy_above_hull_meV_per_atom": 0, "magnetic_order": "none"}, "notes_on_the_results": {"notes": ["The optical frequencies at Γ are without the shift of the longitudinal modes, which takes none above the highest.", "The zone's boundary is listed only where a wave doubles the cell. The softest mode there has 59% of its kinetic energy on Ra, 28% on S and 13% on Al, and moves the atoms mostly along b. Ra moves furthest."]}, "run_times": {"this_property": ["r²SCAN single point (24 atoms, 32 k-points): 74 s on 4 vCPUs (Intel Xeon).", "r²SCAN single point, 169 runs: from 16 s (24 atoms, 32 k-points) to 2.0 min (48 atoms, 16 k-points) on 16 vCPUs, summing to 2.8 h.", "r²SCAN DFPT permittivity and Born charges with their ground state (24 atoms, 18 k-points, 4×4×4 k-mesh for the field's response in a reduced basis): 6.5 min on 16 vCPUs (Intel Xeon).", "phonopy, phonon spectrum and thermal properties from given force constants (24 atoms): 8 s on 4 vCPUs (Intel Xeon).", "phonopy, phonon density of states from given force constants (24 atoms): 2 s on 4 vCPUs (Intel Xeon).", "phonopy, phonon dispersion from given force constants (24 atoms): 2 s on 4 vCPUs (Intel Xeon).", "Together these used 47 vCPU-hours."]}}